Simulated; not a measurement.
{"material": "F-43m TaRuSb(100) on I4/mmm Sr₂TiO₄(001)", "family": "junctions of semiconductors and insulators", "design": {"substrate": "Sr2TiO4", "film": "TaRuSb", "fit": 1}, "method": "One abrupt interface between two stoichiometric slabs in vacuum, at 0 K, with the film strained to the substrate. Each crystal was relaxed beforehand in r²SCAN+rVV10 in VASP. The learned potential PET-MAD ranked its faces and endings, and with D3 chose the arrangement, and but for a ferromagnet set the film's thinning and inner displacements and each slab's far face, which DFT holds as they are. r²SCAN+rVV10 in our DFT code (PAW, 480 eV, dipole correction) relaxed up to 6 Å on each side of the interface, and the same atoms of each slab alone, for up to three pairs of endings. The values are those of the pair with the highest work of separation less what its two cuts cost in the potential. Band edges are those of the unstrained bulk crystals in HSE06, plus any spin–orbit shift from r²SCAN in VASP, lined up by the atoms' potentials in each slab's middle, and followed to the interface along any field there.", "check_against_measurements": {"summary": "The valence offsets were compared with published measurements on 103 pairs, whatever face was measured, and the conduction offsets on 40, many of them derived from measured gaps. They were 0.91 and 0.93 eV off (root mean square). Half of the valence offsets were within 0.38 eV, but 19 missed by over 1 eV, and the worst by 3.9 eV. Sorted afterwards, those with a face that is said to be made neutral by a partly filled plane, or with a warning of a field, did no better than predicting no change, and those with a gap of over 6 eV were about 1.2 eV off. The work and the dipole are unchecked. About a fifth of the library was added after this comparison: most of its magnets, ordered alloys and semimetals, every crystal of over 24 atoms, and those with Pr, Nd or a noble gas.", "properties": {"valence offset": {"bar": "missed, with a mean error in a change of 0.92 eV, against a bar of 0.35 and 1.76 for predicting no change", "least_change_taken_as_resolved": "0.95 eV"}, "conduction offset": {"bar": "missed, with a mean error in a change of 0.70 eV, against a bar of 0.35 and 1.42 for predicting no change", "least_change_taken_as_resolved": "0.95 eV"}}}, "known_limit": "Our DFT code often warns that a k-mesh, which is shifted off Γ, lacks the crystal's symmetry. For 107 bulk crystals with that warning, the HSE06 gaps were within 0.1 eV of VASP's. Its effect on the slabs is untested.", "warnings": ["Nothing tests whether the two crystals would react, or whether this interface could be grown. Other faces, endings or oxygen contents can give very different values."], "caution": "Some of these results are doubtful; see the notes after them.", "substrate": {"formula": "Sr2TiO4", "space_group": "I4/mmm", "lattice_lengths_A": [3.881, 3.881, 12.579], "face": "(001)", "cells_in_the_ending": 1, "outer_planes_before_relaxing": "SrO, TiO₂ at 2.0 Å", "hse06_gap_eV": 3.53, "spin_orbit_coupling_included": true, "bare_ionisation_energy_eV": 4.86, "bare_electron_affinity_eV": 1.32}, "film": {"formula": "TaRuSb", "space_group": "F-43m", "lattice_lengths_A": [6.141, 6.141, 6.141], "face": "(100)", "cells_in_the_ending": 2, "outer_planes_before_relaxing": "Ru, Ta₂Sb₂ at 1.5 Å", "hse06_gap_eV": 1.25, "spin_orbit_coupling_included": true, "bare_ionisation_energy_eV": 4.64, "bare_electron_affinity_eV": 3.39}, "fit": "4 cells of TaRuSb(100) on 5 of Sr₂TiO₄(001), with [01-1] along [2-10], in 75.3 Å² and 201 atoms; the film is strained by −0.1% and −0.1% in the plane and +0.1% along its normal", "values": {"valence_offset_eV": 2.17, "conduction_offset_eV": -0.12, "work_of_separation_J_per_m2": 0.97, "shortest_distance_across_A": 2.07, "interface_dipole_eV": 1.95, "alignment": "between types I and II, as the two conduction edges are nearly level"}, "standard_errors": {}, "definitions": {"valence_offset_eV": "The film's valence edge less the substrate's.", "conduction_offset_eV": "The film's conduction edge less the substrate's.", "work_of_separation_J_per_m2": "The energy to part the interface into two relaxed slabs, with the film still strained.", "shortest_distance_across_A": "The shortest distance between an atom of the substrate and one of the film.", "interface_dipole_eV": "How far joining raises the film's levels against the substrate's, from where a common vacuum level puts them."}, "search": ["the learned potential PET-MAD, with D3's dispersion, relaxed 32 placings, and has a work of separation of 1.08 J/m² for this one", "Sr₂TiO₄ ends, before relaxing and in one cell of its face, in SrO, TiO₂ at 2.0 Å", "TaRuSb(100) is made neutral by a partly filled outer plane, and ends, before relaxing and in 2 cells of its face, in Ru, Ta₂Sb₂ at 1.5 Å"], "other_endings": [], "bonding": "shortest distance across 2.07 Å (Ru–O, the film's atom first); contacts within 1.17 times their covalent radii and 0.7 Å of both atoms' shortest: Ru–O 2.7 per nm² at 2.07 Å, Sb–Sr 5.3 per nm² at 3.57–3.89 Å, Ta–Sr 5.3 per nm² at 3.74–4.11 Å", "structure": {"cell_A": [[3.881, 7.763, 0.0], [-7.763, 3.881, 0.0], [0.0, 0.0, 56.0]], "symbols": "O Sr Ti O O Sr O O Sr Ti O O Sr O O Sr Ti O O Sr O O Sr Ti O O Sr O O Sr Ti O O Sr O O Sr Ti O O Sr O O Sr Ti O O Sr O O Sr Ti O O Sr O O Sr Ti O O Sr O O Sr Ti O O Sr O O Sr Ti O O Sr O O Sr Ti O O Sr O O Sr Ti O O Sr O O Sr Ti O O Sr O O Sr Ti O O Sr O Ru Ta Sb Ta Sb Ru Ru Ta Sb Ta Sb Ru Ru Ta Sb Ta Sb Ru Ru Ta Sb Ta Sb Ru Ru Ta Sb Ta Sb Ru Ru Ta Sb Ta Sb Ru Ru Ta Sb Ta Sb Ru Ru Ta Sb Ta Sb Ru Ru Ta Sb Ta Sb Ru Ru Ta Sb Ta Sb Ru Ru Ta Sb Ta Sb Ru Ru Ta Sb Ta Sb Ru Ru Ta Sb Ta Sb Ru Ru Ta Sb Ta Sb Ru Ru Ta Sb Ta Sb Ru Ru Ta Sb Ta Sb Ru", "substrate_atoms": 105, "positions_from_the_learned_potential_A": [[-3.89, 3.88, 6.73], [-1.94, 5.83, 6.89], [-3.88, 3.89, 8.67], [-1.94, 3.88, 8.68], [-3.88, 5.82, 8.68], [-1.94, 5.82, 10.52], [-3.89, 3.88, 10.68], [-1.94, 5.82, 12.99], [-3.88, 3.88, 13.15], [-1.94, 5.82, 14.98], [-3.88, 5.82, 14.98], [-1.94, 3.88, 14.98], [-3.88, 3.88, 16.81], [-1.94, 5.82, 16.97], [-3.78, 3.91, 19.36], [-1.93, 5.86, 19.44], [-3.87, 3.86, 21.26], [-1.94, 3.88, 21.53], [-3.89, 5.78, 21.41], [-1.9, 5.91, 23.19], [0.0, 7.76, 23.14], [-3.89, 7.76, 6.73], [-1.94, 9.71, 6.89], [-3.88, 7.77, 8.67], [-1.94, 7.76, 8.68], [-3.88, 9.7, 8.68], [-1.94, 9.71, 10.52], [-3.89, 7.76, 10.68], [-1.94, 9.7, 12.99], [-3.88, 7.76, 13.15], [-1.94, 9.7, 14.98], [-3.88, 9.7, 14.98], [-1.94, 7.76, 14.98], [-3.88, 7.76, 16.81], [-1.94, 9.7, 16.97], [-3.9, 7.66, 19.27], [-1.95, 9.66, 19.43], [-3.91, 7.72, 21.28], [-1.95, 7.73, 21.24], [-3.88, 9.7, 21.17], [-2.07, 9.61, 22.98], [-4.06, 3.71, 23.43], [3.87, 7.76, 6.73], [-5.82, 5.83, 6.89], [-7.76, 3.89, 8.67], [-5.83, 3.88, 8.68], [-0.0, 1.94, 8.68], [-5.82, 5.82, 10.52], [3.88, 7.76, 10.68], [-5.82, 5.82, 12.99], [-7.76, 3.88, 13.15], [-5.82, 5.82, 14.98], [0.0, 1.94, 14.98], [-5.82, 3.88, 14.98], [-7.76, 3.88, 16.81], [-5.82, 5.82, 16.97], [0.02, 0.09, 19.27], [-5.82, 5.82, 19.45], [-7.73, 3.92, 21.29], [-5.8, 3.88, 21.24], [0.01, 1.98, 21.4], [-5.82, 5.82, 23.22], [-3.9, 7.81, 23.18], [-0.01, 3.88, 6.73], [1.95, 5.83, 6.89], [0.0, 3.89, 8.67], [1.94, 3.88, 8.68], [-0.0, 5.82, 8.68], [1.94, 5.82, 10.52], [-0.0, 3.88, 10.68], [1.94, 5.82, 12.99], [0.0, 3.88, 13.15], [1.94, 5.82, 14.98], [0.0, 5.82, 14.98], [-5.82, 7.76, 14.98], [0.0, 3.88, 16.81], [1.94, 5.82, 16.97], [-0.09, 3.85, 19.36], [1.95, 5.87, 19.43], [-0.01, 3.9, 21.26], [1.92, 3.87, 21.24], [0.0, 5.81, 21.25], [2.07, 5.91, 22.98], [-3.86, 11.6, 23.17], [-0.01, 7.76, 6.73], [-1.94, 1.95, 6.89], [0.0, 7.77, 8.67], [1.94, 7.76, 8.68], [-0.0, 9.7, 8.68], [-1.94, 1.94, 10.52], [-0.0, 7.76, 10.68], [-1.94, 1.94, 12.99], [0.0, 7.76, 13.15], [-1.94, 1.94, 14.98], [-3.88, 1.94, 14.98], [1.94, 7.76, 14.98], [0.0, 7.76, 16.81], [-1.94, 1.94, 16.97], [0.0, 7.76, 19.24], [-1.94, 1.9, 19.44], [0.0, 7.76, 21.29], [1.96, 7.78, 21.23], [-3.88, 1.95, 21.25], [-1.97, 1.85, 23.19], [0.18, 4.04, 23.43], [-0.96, 0.96, 49.27], [-0.05, 2.77, 47.93], [-3.14, 2.05, 48.26], [-3.81, 4.96, 47.93], [-6.54, 3.75, 48.26], [-1.93, 3.87, 46.51], [0.01, 7.75, 46.51], [-6.78, 3.86, 45.02], [-3.87, 4.84, 44.96], [-2.92, 1.93, 45.02], [-1.93, 8.72, 44.96], [-0.96, 0.96, 43.46], [-4.84, 2.9, 43.46], [0.01, 2.9, 41.93], [-2.9, 1.93, 41.93], [-3.88, 4.84, 41.93], [-6.78, 3.87, 41.93], [-1.93, 3.87, 40.39], [0.01, 7.75, 40.39], [-6.79, 3.87, 38.85], [-3.87, 4.84, 38.85], [-2.91, 1.93, 38.85], [-1.93, 8.72, 38.85], [-0.96, 0.96, 37.31], [-4.84, 2.9, 37.31], [-1.94, 8.72, 35.78], [-2.9, 1.93, 35.78], [-3.88, 4.84, 35.78], [-6.78, 3.87, 35.78], [-1.93, 3.87, 34.24], [0.01, 7.75, 34.24], [-6.79, 3.87, 32.7], [-3.87, 4.84, 32.7], [-2.91, 1.93, 32.7], [-1.93, 8.72, 32.7], [-0.96, 0.96, 31.17], [-4.84, 2.9, 31.17], [-1.94, 8.72, 29.61], [-2.91, 1.93, 29.69], [-3.88, 4.85, 29.64], [-6.79, 3.86, 29.64], [-1.94, 3.87, 28.17], [0.0, 7.75, 28.14], [-6.62, 3.8, 26.65], [-3.72, 5.16, 26.48], [-3.0, 1.99, 26.76], [-1.96, 8.6, 26.37], [-4.62, 3.04, 25.28], [-2.9, 6.79, 49.27], [-1.99, 8.6, 47.93], [-5.08, 7.87, 48.26], [2.01, 6.9, 47.93], [-0.72, 5.69, 48.26], [-3.87, 9.69, 46.51], [-5.81, 5.81, 46.51], [-0.95, 5.8, 45.02], [1.95, 6.78, 44.96], [-4.86, 7.76, 45.02], [0.01, 2.89, 44.96], [-2.9, 6.78, 43.46], [0.98, 4.84, 43.46], [-1.94, 8.72, 41.93], [-4.84, 7.75, 41.93], [1.95, 6.78, 41.93], [-0.96, 5.81, 41.93], [-3.87, 9.69, 40.39], [-5.82, 5.81, 40.39], [-0.96, 5.81, 38.85], [1.95, 6.78, 38.85], [-4.85, 7.75, 38.85], [0.01, 2.9, 38.85], [-2.9, 6.78, 37.31], [0.98, 4.84, 37.31], [0.01, 2.9, 35.78], [-4.84, 7.75, 35.78], [1.95, 6.78, 35.78], [-0.96, 5.81, 35.78], [-3.87, 9.69, 34.24], [-5.82, 5.81, 34.24], [-0.96, 5.81, 32.7], [1.95, 6.78, 32.7], [-4.85, 7.75, 32.7], [0.01, 2.9, 32.7], [-2.9, 6.78, 31.17], [0.98, 4.84, 31.17], [0.0, 2.89, 29.64], [-4.85, 7.77, 29.64], [1.95, 6.79, 29.61], [-0.96, 5.81, 29.7], [-3.88, 9.7, 28.05], [-5.82, 5.81, 28.1], [-0.88, 5.76, 26.76], [1.97, 6.9, 26.37], [-5.01, 7.83, 26.64], [-0.16, 2.58, 26.47], [0.75, 4.7, 25.28]], "relaxed_positions_A": [[-3.89, 3.88, 6.73], [-1.94, 5.83, 6.89], [-3.88, 3.89, 8.67], [-1.94, 3.88, 8.68], [-3.88, 5.82, 8.68], [-1.94, 5.82, 10.52], [-3.89, 3.88, 10.68], [-1.94, 5.82, 12.99], [-3.88, 3.88, 13.15], [-1.94, 5.82, 14.98], [-3.88, 5.82, 14.98], [-1.94, 3.88, 14.98], [-3.88, 3.88, 16.81], [-1.94, 5.82, 16.97], [-3.79, 3.91, 19.33], [-1.95, 5.85, 19.44], [-3.88, 3.86, 21.26], [-1.94, 3.88, 21.51], [-3.89, 5.78, 21.37], [-1.88, 5.91, 23.19], [0.0, 7.76, 23.11], [-3.89, 7.76, 6.73], [-1.94, 9.71, 6.89], [-3.88, 7.77, 8.67], [-1.94, 7.76, 8.68], [-3.88, 9.7, 8.68], [-1.94, 9.71, 10.52], [-3.89, 7.76, 10.68], [-1.94, 9.7, 12.99], [-3.88, 7.76, 13.15], [-1.94, 9.7, 14.98], [-3.88, 9.7, 14.98], [-1.94, 7.76, 14.98], [-3.88, 7.76, 16.81], [-1.94, 9.7, 16.97], [-3.91, 7.67, 19.25], [-1.95, 9.67, 19.42], [-3.91, 7.73, 21.27], [-1.96, 7.74, 21.21], [-3.88, 9.7, 21.16], [-2.04, 9.6, 22.98], [-4.08, 3.69, 23.39], [3.87, 7.76, 6.73], [-5.82, 5.83, 6.89], [-7.76, 3.89, 8.67], [-5.83, 3.88, 8.68], [-0.0, 1.94, 8.68], [-5.82, 5.82, 10.52], [3.88, 7.76, 10.68], [-5.82, 5.82, 12.99], [-7.76, 3.88, 13.15], [-5.82, 5.82, 14.98], [0.0, 1.94, 14.98], [-5.82, 3.88, 14.98], [-7.76, 3.88, 16.81], [-5.82, 5.82, 16.97], [0.03, 0.08, 19.25], [-5.82, 5.82, 19.44], [-7.74, 3.91, 21.27], [-5.8, 3.88, 21.23], [0.01, 1.97, 21.37], [-5.82, 5.82, 23.19], [-3.91, 7.8, 23.17], [-0.01, 3.88, 6.73], [1.95, 5.83, 6.89], [0.0, 3.89, 8.67], [1.94, 3.88, 8.68], [-0.0, 5.82, 8.68], [1.94, 5.82, 10.52], [-0.0, 3.88, 10.68], [1.94, 5.82, 12.99], [0.0, 3.88, 13.15], [1.94, 5.82, 14.98], [0.0, 5.82, 14.98], [-5.82, 7.76, 14.98], [0.0, 3.88, 16.81], [1.94, 5.82, 16.97], [-0.09, 3.85, 19.33], [1.95, 5.85, 19.42], [-0.0, 3.9, 21.25], [1.92, 3.88, 21.22], [0.0, 5.81, 21.22], [2.04, 5.92, 22.98], [-3.85, 11.6, 23.17], [-0.01, 7.76, 6.73], [-1.94, 1.95, 6.89], [0.0, 7.77, 8.67], [1.94, 7.76, 8.68], [-0.0, 9.7, 8.68], [-1.94, 1.94, 10.52], [-0.0, 7.76, 10.68], [-1.94, 1.94, 12.99], [0.0, 7.76, 13.15], [-1.94, 1.94, 14.98], [-3.88, 1.94, 14.98], [1.94, 7.76, 14.98], [0.0, 7.76, 16.81], [-1.94, 1.94, 16.97], [0.0, 7.76, 19.22], [-1.93, 1.91, 19.44], [0.0, 7.76, 21.26], [1.96, 7.78, 21.21], [-3.88, 1.94, 21.22], [-2.0, 1.85, 23.19], [0.2, 4.07, 23.39], [-0.96, 0.97, 49.33], [-0.06, 2.78, 47.99], [-3.15, 2.06, 48.32], [-3.82, 4.97, 47.99], [-6.54, 3.76, 48.32], [-1.93, 3.88, 46.56], [0.01, 7.76, 46.56], [-6.78, 3.87, 45.07], [-3.87, 4.85, 45.02], [-2.92, 1.94, 45.07], [-1.94, 8.72, 45.02], [-0.97, 0.96, 43.52], [-4.85, 2.9, 43.52], [0.0, 2.9, 41.98], [-2.91, 1.93, 41.98], [-3.88, 4.84, 41.98], [-6.79, 3.88, 41.98], [-1.94, 3.87, 40.45], [0.0, 7.76, 40.45], [-6.79, 3.87, 38.91], [-3.88, 4.85, 38.91], [-2.91, 1.93, 38.91], [-1.94, 8.73, 38.91], [-0.97, 0.96, 37.37], [-4.85, 2.9, 37.37], [-1.94, 8.72, 35.83], [-2.91, 1.93, 35.83], [-3.88, 4.84, 35.83], [-6.79, 3.88, 35.83], [-1.94, 3.87, 34.3], [0.0, 7.76, 34.3], [-6.79, 3.87, 32.76], [-3.88, 4.85, 32.76], [-2.91, 1.93, 32.76], [-1.94, 8.73, 32.76], [-0.97, 0.96, 31.22], [-4.85, 2.9, 31.22], [-1.94, 8.73, 29.64], [-2.91, 1.93, 29.74], [-3.87, 4.85, 29.67], [-6.8, 3.86, 29.7], [-1.94, 3.88, 28.22], [0.0, 7.76, 28.19], [-6.62, 3.81, 26.69], [-3.71, 5.2, 26.54], [-3.05, 2.01, 26.77], [-1.96, 8.61, 26.41], [-4.61, 3.09, 25.3], [-2.9, 6.79, 49.33], [-2.0, 8.6, 47.99], [-5.09, 7.88, 48.32], [2.01, 6.91, 47.99], [-0.72, 5.7, 48.32], [-3.88, 9.7, 46.56], [-5.82, 5.82, 46.56], [-0.96, 5.81, 45.07], [1.95, 6.79, 45.02], [-4.86, 7.76, 45.07], [0.0, 2.9, 45.02], [-2.91, 6.79, 43.52], [0.97, 4.85, 43.52], [-1.94, 8.72, 41.98], [-4.85, 7.76, 41.98], [1.94, 6.78, 41.98], [-0.97, 5.82, 41.98], [-3.88, 9.7, 40.45], [-5.82, 5.82, 40.45], [-0.97, 5.81, 38.91], [1.95, 6.79, 38.91], [-4.85, 7.75, 38.91], [0.0, 2.9, 38.91], [-2.91, 6.79, 37.37], [0.97, 4.85, 37.37], [0.0, 2.9, 35.83], [-4.85, 7.76, 35.83], [1.94, 6.78, 35.83], [-0.97, 5.82, 35.83], [-3.88, 9.7, 34.3], [-5.82, 5.82, 34.3], [-0.97, 5.81, 32.76], [1.95, 6.79, 32.76], [-4.85, 7.75, 32.76], [0.0, 2.9, 32.76], [-2.91, 6.79, 31.22], [0.97, 4.85, 31.22], [0.0, 2.9, 29.67], [-4.84, 7.77, 29.7], [1.95, 6.79, 29.64], [-0.96, 5.83, 29.74], [-3.88, 9.7, 28.1], [-5.82, 5.82, 28.18], [-0.83, 5.74, 26.77], [1.96, 6.91, 26.41], [-5.02, 7.82, 26.68], [-0.17, 2.55, 26.54], [0.74, 4.66, 25.3]], "largest_force_eV_per_A": 0.021}, "notes_on_the_results": {"warnings": ["Alone, the slab of TaRuSb has states deep in its gap, as a face that isn't fully reconstructed does. Its bare levels, the dipole and the work may therefore be far from a real surface's.", "The joined cell has next to no gap in r²SCAN, so the offsets depend on how the states there are filled."]}, "run_times": ["structure search with the learned potential PET-MAD and D3 (201 atoms): 292 s on 16 vCPUs (AMD EPYC).", "r²SCAN+rVV10 potentials and edges of a bulk crystal in our DFT code, 2 runs (3 to 7 atoms): 4 to 5 s each on 16 vCPUs (AMD EPYC).", "HSE06 band edges of a bulk crystal in our DFT code, 2 runs (3 to 7 atoms): 5 to 8 s each on 16 vCPUs (AMD EPYC).", "r²SCAN+rVV10 relaxation of a slab in our DFT code, 3 runs (96 to 201 atoms): 102 to 1,075 s each on 16 vCPUs (AMD EPYC, Intel Xeon).", "r²SCAN+rVV10 single point of a slab in our DFT code (201 atoms): 794 s on 60 vCPUs (AMD EPYC).", "r²SCAN+rVV10 single point of a slab in our DFT code, 2 runs (96 to 105 atoms): 51 to 172 s each on 16 vCPUs (AMD EPYC)."]}